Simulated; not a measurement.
{"formula": "Pd13Sb2", "space_group": "P-1", "property": "Bader charges", "method": {"name": "r²SCAN, with Bader's analysis of the density", "program": "our DFT code", "known_error": "In our tests on over 100 crystals, our DFT code's and VASP's mean charges of an element differed by 0.01 e in the median, and by about 0.3 e at most, in perchlorates, where our DFT code's match a calculation with all the electrons."}, "notes": ["Sites are numbered by element in the order of the structure's list, and are given only where an element's atoms differ by 0.05 e or more.", "A Bader charge is not an oxidation state: in a salt it's usually smaller, and in an alloy it also counts how the atoms share the space.", "Our own script averages the atoms' charges, and gives any maximum of the density on a bond between two like atoms of a non-metal or metalloid to those atoms.", "Electrons between the atoms, as in an electride, count as an atom's unless the density has a maximum there.", "The values leave out spin–orbit coupling."], "structure": {"cell": {"a": 4.819, "b": 6.225, "c": 8.418, "alpha": 102.27, "beta": 105.57, "gamma": 97.68}, "sites": [["Pd", "1a", 0, 0, 0], ["Pd", "2i", 0.0018, 0.0033, 0.3324], ["Pd", "2i", 0.1986, 0.3965, 0.6003], ["Pd", "2i", 0.2012, 0.3989, 0.9336], ["Pd", "2i", 0.4026, 0.8009, 0.8666], ["Pd", "2i", 0.3993, 0.799, 0.2007], ["Pd", "2i", 0.3997, 0.8007, 0.5334], ["Sb", "2i", 0.1958, 0.4001, 0.2638]], "relaxed_in": "r²SCAN", "starting_structure": "a guess, made by putting other elements into another crystal's structure, and relaxing or resizing it with learned potentials"}, "values": {"mean_charges_e": {"Pd": -0.11, "Sb": 0.72}, "charges_of_unlike_sites_e": {"Pd1": -0.12, "Pd2": -0.09, "Pd3": -0.14, "Pd4": -0.11, "Pd5": -0.12, "Pd6": -0.09, "Pd7": -0.11}, "mean_basin_volumes_Å3": {"Pd": 15.4, "Sb": 16.4}}, "ground_state": {"method": "r²SCAN", "program": "our DFT code", "energy_above_hull_meV_per_atom": 0, "magnetic_order": "none"}, "run_times": {"this_property": ["Our DFT code, r²SCAN single point with Bader charges (15 atoms, 420 k-points): 53 s on 16 vCPUs (AMD EPYC)."]}}